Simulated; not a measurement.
{"formula": "BaRu3Ge6", "space_group": "Cmcm", "property": "Bader charges", "method": {"name": "r²SCAN, with Bader's analysis of the density", "program": "our DFT code", "known_error": "In our tests on over 100 crystals, our DFT code's and VASP's mean charges of an element differed by 0.01 e in the median, and by about 0.3 e at most, in perchlorates, where our DFT code's match a calculation with all the electrons."}, "notes": ["Sites are numbered by element in the order of the structure's list, and are given only where an element's atoms differ by 0.05 e or more.", "A Bader charge is not an oxidation state: in a salt it's usually smaller, and in an alloy it also counts how the atoms share the space.", "Our own script averages the atoms' charges, and gives any maximum of the density on a bond between two like atoms of a non-metal or metalloid to those atoms.", "Electrons between the atoms, as in an electride, count as an atom's unless the density has a maximum there."], "structure": {"cell": {"a": 7.54, "b": 24.705, "c": 4.25}, "sites": [["Ba", "4c", 0, 0.0906, 0.25], ["Ru", "4c", 0, 0.5388, 0.25], ["Ru", "8g", 0.1948, 0.7136, 0.25], ["Ge", "4c", 0, 0.2526, 0.25], ["Ge", "4c", 0, 0.6353, 0.25], ["Ge", "8g", 0.1796, 0.8184, 0.25], ["Ge", "8g", 0.1831, 0.4526, 0.25]], "relaxed_in": "r²SCAN", "starting_structure": "a guess, made by putting other elements into another crystal's structure, and relaxing or resizing it with learned potentials"}, "values": {"mean_charges_e": {"Ba": 1.29, "Ru": -0.5, "Ge": 0.04}, "charges_of_unlike_sites_e": {"Ru1": -0.57, "Ru2": -0.47, "Ge1": 0.23, "Ge2": 0.25, "Ge3": 0.0, "Ge4": -0.14}, "mean_basin_volumes_Å3": {"Ba": 27.1, "Ru": 17.4, "Ge": 19.8}}, "ground_state": {"method": "r²SCAN", "program": "our DFT code", "energy_above_hull_meV_per_atom": 84, "magnetic_order": "none"}, "run_times": {"this_property": ["Our DFT code, r²SCAN single point with Bader charges (20 atoms, 280 k-points): 49 s on 16 vCPUs (Intel Xeon)."]}}